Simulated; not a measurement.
{"formula": "La3Ni4Cu2", "space_group": "C2/m", "property": "plasma frequency and Fermi velocity", "method": {"name": "r²SCAN", "program": "The DFT code and BoltzTraP2 26.3.1", "known_error": "In our tests on 28 metals, its plasma frequencies missed the measured ones by 13% in the median and were mostly too high, most of all in the magnets Fe and FeSn, at 1.7 and 2.6 times the measured."}, "notes": ["BoltzTraP2 interpolated the bands from 2658 irreducible k-points. The sums over the Fermi surface are at 300 K, without spin–orbit coupling. The plasma frequency is Drude's, unscreened. All electrons are taken to have one mean free path λ, which isn't calculated. Correlations that make electrons heavier are left out."], "caution": "The crystal's structure or ground state is in some doubt; see the notes after the results.", "structure": {"cell": {"a": 9.716, "b": 4.238, "c": 8.276, "beta": 100.3}, "sites": [["La", "2a", 0, 0, 0], ["La", "4i", 0.3787, 0, 0.6214], ["Ni", "4i", 0.09, 0, 0.64], ["Ni", "4i", 0.2541, 0, 0.9166], ["Cu", "4i", 0.3173, 0, 0.217]], "relaxed_in": "r²SCAN", "starting_structure": "a guess, made by putting other elements into another crystal's structure, and relaxing or resizing it with learned potentials"}, "values": {"plasma_frequency_eV": 3.07, "rms_fermi_velocity_1e5_m_per_s": 2.99, "resistivity_times_mean_free_path_1e-16_ohm_m2": 16.7, "lowest_plasma_frequency_eV": 2.5, "highest_plasma_frequency_eV": 3.75, "resistivity_times_mean_free_path_along_best_axis_1e-16_ohm_m2": 11.8, "resistivity_times_mean_free_path_along_worst_axis_1e-16_ohm_m2": 23.6}, "ground_state": {"method": "r²SCAN", "program": "dft", "energy_above_hull_meV_per_atom": 8, "magnetic_order": "none"}, "notes_on_the_results": {"notes": ["The plasma frequency is 3.75 eV along b, 2.81 at 3° from the normal to the ab plane and 2.50 at 3° from a, with a root mean square of 3.07. On their own k-mesh, these sums have 0.75 states per eV and atom at the Fermi level.", "The resistivity times λ is 11.8 × 10⁻¹⁶ Ω m² along b, 19.2 at 5° from the normal to the ab plane and 23.6 at 5° from a, with a harmonic mean of 16.7.", "The remaining notes are on the crystal's structure and ground state.", "Learned potentials relaxed some other structures of this formula and put them higher, and DFT didn't calculate them, so one may still be lower."]}, "run_times": {"this_property": ["r²SCAN single point with band energies, 9 runs (9 atoms, 288 k-points): from 14 s (bands at 134 k-points) to 29 s (bands at 886 k-points) on 16 vCPUs (AMD EPYC), summing to 3.2 min.", "BoltzTraP2, band interpolation and Boltzmann transport, 4 runs (9 atoms, 5 bands): from 4 s (349 irreducible k-points) to 41 s (2,658 irreducible k-points) on 4 vCPUs, summing to 56 s.", "Together these used 54 vCPU-minutes."]}}